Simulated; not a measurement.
{"title": "Ordered monolayers of R–COOH (R = octadecyl) on bare tetragonal W₂N(001), of the β-Mo₂N type, with an N-rich top layer", "method": "Plane-wave PAW DFT in VASP 6.6.1, at 0 K with no vibrations. rev-vdW-DF2 relaxed the structures, and r²SCAN+rVV10, optB88-vdW and BEEF-vdW are single points on those. The three vdW-DFs use VASP's recommended PAW datasets at 500 eV, and r²SCAN+rVV10 harder ones at 600 eV. The single points have real-space projectors, a dipole correction and on a metal a finer mesh of k-points than the relaxations. Smearing is Gaussian, of 0.15 eV on a metal and otherwise 0.03, and energies are extrapolated to none. At each density, rigid molecules with extended chains were packed from random starts, the learned potential PET-MAD-S with D3 relaxed and varied the best of those, and DFT relaxed the lowest few. The free molecule is the lowest of up to four conformers, with its chain extended. A second search on the potential began from the lowest arrangements of the heads and their protons that it had found with ethyl tails.", "known_errors": "This kind of calculation missed our marks against measured monolayers, each of which was compared at its measured density, or else at the one with the lowest energy per molecule. For 33 layers the change of work function was off by 0.5 to 0.6 eV (69 to 87%, by the functional), mostly too negative, which is about as poor as guessing one value. Only 8 of those were measured from a clean face, and there rev-vdW-DF2 was off by 0.4 eV (56%). The tilts of 22 were off by 23° (109%), mostly too large. The thicknesses of 13 were off by 18%, and the densities of 18 by 19%, both mostly too small. The energies are unchecked. A second, harder search of 55 random layers found a packing over 0.1 eV lower for 3 of them, by up to 0.3 eV (16%). It moved their changes of work function, which depend strongly on the packing, by about 0.14 eV (12%) on average, and by up to 1.6 eV. Finer k-points moved 16 layers' energies by at most 0.02 eV (0.3% on average). The layer is a perfect crystal with at most three molecules in its cell, on a flat face. So small a cell can space the heads unevenly, which overstates a layer's crowding. A real layer has disordered chains, domains and pinholes, and may rebuild the face, as thiolates do on Cu, Ag and Au by binding adatoms. The search started from the stated form of the head, with acidic protons free to move, so another form may be lower. No barrier to forming the layer, or to its falling apart, was calculated. The energies leave out the entropy that a gas loses on binding, and any solvent, so they don't by themselves say which density forms. ", "face": {"name": "bare tetragonal W₂N(001), of the β-Mo₂N type, with an N-rich top layer", "made": "The slab was cut from the bulk crystal, with 4 atomic layers. The lowest 2 are held at the bulk's places. A wide search with a learned potential then found this form, in which the second layer's N have moved up into the top one. In rev-vdW-DF2, in our DFT code and a larger cell, it's 2.9 eV per nm² lower than the relaxed cut. It keeps the lattice constants of r²SCAN+rVV10, and was relaxed again in each layer's own cell.", "caveat": "This ordered crystal is a model of the cubic phase, whose N atoms are disordered. In r²SCAN+rVV10 this slab can have weak magnetic moments, which may be an artefact of the functional. The values here are with no spin. A layer may bind the face as it was cut so much more strongly as to undo this form, which the search didn't try."}, "molecule": {"formula": "C₁₉H₃₈O₂", "smiles": "OC(=O)CCCCCCCCCCCCCCCCCC", "R": "octadecyl"}, "equation": "R–COOH → RCOO* + ½ H₂", "notation": "* marks what is on the face, and a negative energy is downhill from the clean face and the gas. A tilt is from the face's normal, and the thickness runs from the clean face's highest atom to each molecule's highest, both other than H, and is averaged over the cell's molecules. The change of work function is that of the vacuum level over the face, against that under the slab.", "layers": [{"molecules_per_nm²": 5.46, "area_per_molecule_Å²": 18.3, "molecules_in_the_cell": 1, "k_points": "10×10", "energy_of_the_equation_per_molecule_eV": {"rev-vdW-DF2": -3.96, "r²SCAN+rVV10": -4.29, "optB88-vdW": -4.7, "BEEF-vdW": -3.21}, "energy_per_area_in_rev-vdW-DF2_eV_per_nm²": -21.6, "change_of_work_function_eV": {"rev-vdW-DF2": -0.84, "r²SCAN+rVV10": -0.63, "optB88-vdW": -0.77, "BEEF-vdW": -0.68}, "work_function_of_the_clean_slab_eV": {"rev-vdW-DF2": 3.99, "r²SCAN+rVV10": 3.64, "optB88-vdW": 4.0, "BEEF-vdW": 3.95}, "tilt_of_each_tail_degrees": [22], "thickness_Å": 23.8, "gauche_bonds_within_the_cell's_tails": 0, "each_molecule's_bonds_to_the_face_Å": ["O–W 2.12, O–W 2.17"], "packings_relaxed_with_the_potential": 204, "DFT's_other_packings_above_it_eV_per_molecule": [0.01, 0.01]}, {"molecules_per_nm²": 3.64, "area_per_molecule_Å²": 27.5, "molecules_in_the_cell": 2, "k_points": "5×7", "energy_of_the_equation_per_molecule_eV": {"rev-vdW-DF2": -3.93, "r²SCAN+rVV10": -4.19, "optB88-vdW": -4.59, "BEEF-vdW": -3.52}, "energy_per_area_in_rev-vdW-DF2_eV_per_nm²": -14.3, "change_of_work_function_eV": {"rev-vdW-DF2": -0.84, "r²SCAN+rVV10": -0.72, "optB88-vdW": -0.79, "BEEF-vdW": -0.72}, "work_function_of_the_clean_slab_eV": {"rev-vdW-DF2": 4.01, "r²SCAN+rVV10": 3.65, "optB88-vdW": 4.02, "BEEF-vdW": 3.97}, "tilt_of_each_tail_degrees": [49, 48], "thickness_Å": 17.9, "gauche_bonds_within_the_cell's_tails": 0, "each_molecule's_bonds_to_the_face_Å": ["O–W 2.13, O–W 2.15", "O–W 2.13, O–W 2.18"], "packings_relaxed_with_the_potential": 239, "DFT's_other_packings_above_it_eV_per_molecule": [0.03, 0.06]}], "between_the_densities": {"molecules_per_nm²_with_the_lowest_energy_per_molecule": {"rev-vdW-DF2": 5.46, "r²SCAN+rVV10": 5.46, "optB88-vdW": 5.46, "BEEF-vdW": 3.64}, "one_density_is_within_0.05_eV_of_the_lowest_in_every_method": false, "energy_of_each_added_molecule_eV": {"from 3.64 to 5.46 per nm²": {"rev-vdW-DF2": -4.0, "r²SCAN+rVV10": -4.5, "optB88-vdW": -4.9, "BEEF-vdW": -2.6}}, "note": "An added molecule's energy is a small difference between two layers, which magnifies their errors several times."}, "structure_of_one_layer": {"molecules_per_nm²": 5.46, "cell_Å": [[3.026, -3.026, 0.0], [3.026, 3.026, 0.0], [0.0, 0.0, 54.0]], "atoms_Å": ["W 3.03 -0.00 1.00 held", "N 1.51 -1.51 1.14 held", "W 0.00 0.00 1.29 held", "W 1.51 1.51 2.96 held", "N 3.03 0.00 3.10 held", "W 1.51 -1.51 3.25 held", "W 0.01 0.03 5.11", "W 3.04 -0.04 5.16", "W 4.41 1.51 7.04", "W 4.67 -1.51 7.04", "N 0.00 0.12 7.18", "N 3.02 -0.13 7.25", "O 1.15 -1.43 9.15", "C 0.02 -1.24 9.73", "O -1.13 -1.40 9.19", "C 0.12 -0.63 11.10", "C -1.03 -0.83 12.09", "C -0.78 -0.00 13.36", "C -1.82 -0.18 14.46", "C -1.52 0.66 15.70", "C -2.52 0.48 16.84", "C -2.19 1.32 18.07", "C -3.19 1.14 19.22", "C -2.86 1.99 20.45", "C -3.85 1.82 21.60", "C -3.53 2.67 22.82", "C -4.53 2.51 23.97", "C -4.21 3.37 25.19", "C -5.21 3.22 26.33", "C -4.89 4.09 27.55", "C -5.88 3.93 28.70", "C -5.56 4.81 29.91", "C -6.54 4.65 31.07", "H 0.23 0.45 10.88", "H 1.08 -0.94 11.54", "H -1.11 -1.90 12.36", "H -1.98 -0.54 11.62", "H -0.71 1.07 13.09", "H 0.22 -0.27 13.77", "H -2.82 0.09 14.07", "H -1.88 -1.25 14.74", "H -1.47 1.72 15.42", "H -0.50 0.39 16.07", "H -2.57 -0.59 17.12", "H -3.53 0.74 16.48", "H -1.18 1.06 18.43", "H -2.15 2.39 17.79", "H -4.20 1.40 18.87", "H -3.22 0.08 19.51", "H -1.84 1.74 20.81", "H -2.82 3.06 20.16", "H -3.89 0.75 21.89", "H -4.87 2.07 21.24", "H -2.51 2.42 23.19", "H -3.49 3.74 22.53", "H -4.56 1.45 24.27", "H -5.54 2.76 23.60", "H -3.19 3.12 25.56", "H -4.16 4.44 24.88", "H -5.24 2.16 26.64", "H -6.22 3.46 25.97", "H -3.87 3.85 27.91", "H -4.86 5.15 27.24", "H -6.90 4.17 28.34", "H -5.91 2.87 29.01", "H -4.54 4.57 30.26", "H -5.53 5.86 29.59", "H -6.28 5.31 31.91", "H -6.55 3.61 31.45", "H -7.57 4.89 30.75"]}, "run_times": ["rev-vdW-DF2 relaxation of a molecule in VASP, with the learned potential PET-MAD-S choosing the steps, 2 runs (59 atoms): 527 to 528 s each on 32 vCPUs (AMD EPYC).", "single points of a molecule in VASP, in rev-vdW-DF2, optB88-vdW, BEEF-vdW (59 atoms): 360 s on 32 vCPUs (Intel Xeon).", "single points of a molecule in VASP, in r²SCAN+rVV10 (59 atoms): 431 s on 32 vCPUs (AMD EPYC).", "rev-vdW-DF2 relaxation of a molecule in VASP, with the learned potential PET-MAD-S choosing the steps (2 atoms): 160 s on 8 vCPUs (AMD EPYC).", "single points of a molecule in VASP, in rev-vdW-DF2, optB88-vdW, BEEF-vdW (2 atoms): 206 s on 8 vCPUs (AMD EPYC).", "single points of a molecule in VASP, in r²SCAN+rVV10 (2 atoms): 183 s on 8 vCPUs (AMD EPYC).", "search over packings with the learned potential PET-MAD-S and D3, 6 runs (22 to 70 atoms): 347 to 470 s each on 16 vCPUs (AMD EPYC, Intel Xeon).", "rev-vdW-DF2 relaxation in VASP, with the learned potential PET-MAD-S choosing the steps, 6 runs (70 to 152 atoms): 1,262 to 23,567 s each on 32 vCPUs (AMD EPYC, Intel Xeon).", "rev-vdW-DF2 relaxation in VASP, with the learned potential PET-MAD-S choosing the steps, 3 runs (12 to 36 atoms): 813 to 5,573 s each on 16 vCPUs (AMD EPYC, Intel Xeon).", "single points in VASP, in rev-vdW-DF2, optB88-vdW, BEEF-vdW, 2 runs (70 to 152 atoms): 1,878 to 7,237 s each on 32 vCPUs (AMD EPYC).", "single points in VASP, in r²SCAN+rVV10, 4 runs (12 to 152 atoms): 1,580 to 6,758 s each on 32 vCPUs (AMD EPYC, Intel Xeon).", "single points in VASP, in rev-vdW-DF2, with spin, 2 runs (70 to 152 atoms): 609 to 3,396 s each on 32 vCPUs (AMD EPYC, Intel Xeon).", "single points in VASP, in rev-vdW-DF2, optB88-vdW, BEEF-vdW, 2 runs (12 to 36 atoms): 2,454 to 5,396 s each on 16 vCPUs (AMD EPYC, Intel Xeon).", "search over packings with the learned potential PET-MAD-S and D3, 6 runs (56 to 152 atoms): 395 to 2,145 s each on 32 vCPUs (AMD EPYC, Intel Xeon).", "rev-vdW-DF2 relaxation in VASP, with ASE's BFGS choosing the steps (152 atoms): 2,965 s on 32 vCPUs (AMD EPYC).", "rev-vdW-DF2 relaxation in VASP, with ASE's BFGS choosing the steps (36 atoms): 10,484 s on 16 vCPUs (AMD EPYC)."]}